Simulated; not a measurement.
{"material": "I4/mmm TaNi₂(001) on P-3m1 SnS₂(0001)", "family": "metals on semiconductors and insulators", "design": {"substrate": "SnS2", "film": "TaNi2", "fit": 1}, "method": "One abrupt interface between two stoichiometric slabs in vacuum, at 0 K, with the film strained to the substrate. Indices are on the axes of each space group's standard setting. Each crystal was relaxed beforehand in r²SCAN+rVV10 in VASP. The learned potential PET-MAD ranked its faces and endings, and with D3 chose the arrangement, and but for magnetic metals and some other magnets set the film's thinning and inner displacements and each slab's far face, which DFT holds as they are. r²SCAN+rVV10 in our DFT code (PAW, 480 eV, dipole correction) relaxed up to 6 Å on each side of the interface, and the same atoms of each slab alone, for up to three pairs of endings. The values are those of the pair with the highest work of separation less the cost of its two cuts, which is the potential's less what the bare slabs gain in DFT. Band edges are those of the unstrained bulk crystals in HSE06, plus any spin–orbit shift from r²SCAN in VASP, lined up by the atoms' potentials in each slab's middle, and followed to the interface along any field there.", "check_against_measurements": {"summary": "The barriers were compared with published measurements on 249 pairs, whatever face was measured and with a pair's two barriers related by its measured gap, and were 0.45 eV off for electrons and 0.53 for holes (root mean square), with the largest misses on wide gaps. Their differences between two substrates under one metal beat predicting none, though for electrons only narrowly without the gaps of over 5 eV, but those between two metals on one substrate didn't: they were 0.44 eV off against 0.38, though 70% of those measured at 0.2 eV or more had the right sign. The works were compared with those of 62 pairs, mostly from liquid drops on ceramics or glass and then raised by 28% (the median by which the solid metals' calculated surface energies exceed their liquids' measured surface tensions), and were 0.76 J/m² too high on average, most of all on nitrides, SiC and diamond, and their differences were worse than predicting none (1.04 against 0.54 J/m²). The dipole is unchecked. Where two metals' barriers were calculated to differ by 0.65 eV or more, the measured difference was typically a third of that, so a ranking of metals is the calculation's, and may not hold in real contacts. The 25 electron barriers that were calculated at 0.6 eV or less, with 1.5 eV or more for holes, were 0.5 eV too low on average. About a fifth of the library was added after this comparison: most of its magnets, ordered alloys and semimetals, every crystal of over 24 atoms, and those with Pr, Nd or a noble gas. Eleven electron barriers with those metals, seven of them Cr's, were then 0.77 eV off, or 0.43 without Cr on BN, which was 2.2 eV too low. Three more were stopped unfinished.", "properties": {"electron barrier": {"bar": "missed, with an error in a change of substrate of 0.63 eV, against a bar of 0.40 and 1.31 for predicting no change", "least_change_taken_as_resolved": "0.65 eV"}, "hole barrier": {"bar": "missed, with an error in a change of substrate of 0.80 eV, against a bar of 0.40 and 1.71 for predicting no change", "least_change_taken_as_resolved": "0.8 eV"}}, "failed": {"a barrier's change between two metals on one substrate": "an error of 0.44 eV, against a bar of 0.40 and 0.38 for predicting no change", "work of separation": "an error in a change of 1.04 J/m², against a bar of 0.45 and 0.54 for predicting no change"}}, "known_limit": "Against measurements of liquid metals on crystals with a gap, this method's works of separation did worse than predicting no change. They are those of ideal, clean faces, and can be many times the measured ones, above all on diamond, SiC and nitrides.", "warnings": ["Nothing tests how far the two crystals would react in time, or whether this interface could be grown. Other faces, endings or oxygen contents can give very different values."], "caution": "Some of these results are doubtful; see the notes after them.", "substrate": {"formula": "SnS2", "space_group": "P-3m1", "lattice_lengths_A": [3.664, 3.664, 5.928], "face": "(0001)", "cells_in_the_ending": 1, "outer_planes_before_relaxing": "S, Sn at 1.5 Å, S at 2.9 Å", "on_the_relaxed_bare_face": "each element's outermost atom lies at a depth of 0.0 Å for S and 1.5 Å for Sn", "hse06_gap_eV": 2.28, "r2scan_rvv10_gap_without_spin_orbit_coupling_eV": 1.69, "spin_orbit_coupling_included": true, "bare_ionisation_energy_eV": 7.31, "bare_electron_affinity_eV": 5.03}, "film": {"formula": "TaNi2", "space_group": "I4/mmm", "lattice_lengths_A": [3.135, 3.135, 7.807], "face": "(001)", "cells_in_the_ending": 1, "outer_planes_before_relaxing": "Ni, Ta at 1.3 Å, Ni at 2.6 Å", "on_the_relaxed_bare_face": "each element's outermost atom lies at a depth of 0.0 Å for Ni and 1.3 Å for Ta", "note": "The lattice lengths are the unstrained crystal's, and the bare levels the strained film's.", "bare_work_function_eV": 5.21}, "fit": "6 cells of TaNi₂(001) on 5 of SnS₂(0001), with [100] along [1-100], in 58.1 Å² and 114 atoms; the film is strained by +1.2% and −2.6% in the plane and +0.6% along its normal", "values": {"electron_barrier_eV": 0.9, "hole_barrier_eV": 1.38, "work_of_separation_J_per_m2": 2.96, "shortest_distance_across_A": 2.15, "interface_dipole_eV": -0.72}, "standard_errors": {}, "definitions": {"electron_barrier_eV": "The substrate's conduction edge less the Fermi level.", "hole_barrier_eV": "The Fermi level less the substrate's valence edge.", "work_of_separation_J_per_m2": "The energy to part the interface into two relaxed slabs, with the film still strained.", "shortest_distance_across_A": "The shortest distance between an atom of the substrate and one of the film.", "interface_dipole_eV": "How far joining raises the film's levels against the substrate's, from where a common vacuum level puts them."}, "search": ["the learned potential PET-MAD, with D3's dispersion, relaxed 32 placings, and has a work of separation of 3.09 J/m² for this one", "SnS₂ ends, before relaxing and in one cell of its face, in S, Sn at 1.5 Å, S at 2.9 Å", "TaNi₂ ends, before relaxing and in one cell of its face, in Ni, Ta at 1.3 Å, Ni at 2.6 Å"], "other_endings": [], "bonding": "shortest distance across 2.15 Å (Ni–S, the film's atom first); contacts within 1.17 times their covalent radii and 0.7 Å of both atoms' shortest: Ni–S 27.5 per nm² at 2.15–2.44 Å, Ta–S 12.0 per nm² at 2.48–2.61 Å", "structure": {"cell_A": [[0.0, 6.346, 0.0], [-9.16, -3.173, 0.0], [0.0, 0.0, 48.0]], "symbols": "S Sn S S Sn S S Sn S S Sn S S Sn S S Sn S S Sn S S Sn S S Sn S S Sn S S Sn S S Sn S S Sn S S Sn S S Sn S S Sn S S Sn S S Sn S S Sn S S Sn S Ni Ta Ni Ni Ta Ni Ni Ta Ni Ni Ta Ni Ni Ta Ni Ni Ta Ni Ni Ta Ni Ni Ta Ni Ni Ta Ni Ni Ta Ni Ni Ta Ni Ni Ta Ni Ni Ta Ni Ni Ta Ni Ni Ta Ni Ni Ta Ni Ni Ta Ni Ni Ta Ni", "substrate_atoms": 60, "positions_from_the_learned_potential_A": [[-5.49, 1.06, 7.2], [-7.33, 0.0, 8.67], [-7.33, 2.12, 10.13], [-5.5, 1.06, 13.13], [-7.33, 0.0, 14.59], [-7.33, 2.12, 16.05], [-5.5, 1.06, 19.05], [-7.33, 0.0, 20.52], [-7.33, 2.12, 21.98], [-5.52, 1.05, 24.91], [-7.32, -0.03, 26.41], [-7.54, 2.11, 29.31], [-1.83, 1.06, 7.2], [-3.66, 0.0, 8.67], [-3.66, 2.12, 10.13], [-1.83, 1.06, 13.13], [-3.66, 0.0, 14.59], [-3.66, 2.12, 16.05], [-1.83, 1.06, 19.05], [-3.66, 0.0, 20.52], [-3.66, 2.12, 21.98], [-1.84, 1.06, 24.86], [-3.66, 0.03, 26.35], [-3.56, 2.13, 29.42], [-3.66, 4.23, 7.2], [-5.49, 3.18, 8.67], [-5.5, -1.05, 10.13], [-3.66, 4.23, 13.13], [-5.5, 3.17, 14.59], [-5.5, -1.06, 16.05], [-3.66, 4.23, 19.05], [-5.5, 3.17, 20.52], [-5.5, -1.06, 21.98], [-3.67, 4.22, 24.97], [-5.51, 3.15, 26.4], [-5.3, -1.06, 29.31], [-7.33, -2.11, 7.2], [-9.16, -3.17, 8.67], [-0.0, 2.12, 10.13], [-7.33, -2.12, 13.13], [0.0, 0.0, 14.59], [0.0, 2.12, 16.05], [-7.33, -2.12, 19.05], [0.0, 0.0, 20.52], [0.0, 2.12, 21.98], [-7.31, -2.12, 24.91], [-0.02, 0.04, 26.36], [-0.13, 2.14, 29.42], [-9.16, 1.06, 7.2], [-1.83, 3.18, 8.67], [-1.83, 5.29, 10.13], [0.0, 4.23, 13.13], [-1.83, 3.17, 14.59], [-1.83, 5.29, 16.05], [0.0, 4.23, 19.05], [-1.83, 3.17, 20.52], [-1.83, 5.29, 21.98], [-0.0, 4.22, 24.98], [-1.84, 3.13, 26.41], [-1.83, 5.32, 29.22], [-3.36, 3.71, 40.8], [-1.83, 2.12, 39.56], [-3.36, 3.72, 38.19], [-1.83, 2.13, 36.92], [-3.36, 3.71, 35.61], [-4.82, -1.05, 34.33], [-3.3, 3.63, 32.96], [-1.83, 2.13, 31.35], [-3.44, 4.1, 30.28], [-3.36, 0.54, 40.8], [-1.83, 5.3, 39.56], [-3.36, 0.54, 38.19], [-1.83, 5.3, 36.92], [-3.36, 0.54, 35.61], [-4.89, 2.14, 34.29], [-3.33, 0.62, 32.96], [-1.83, 5.31, 31.8], [-3.45, 0.19, 30.32], [-6.42, 3.71, 40.8], [-4.89, 2.12, 39.56], [-6.41, 3.72, 38.19], [-4.89, 2.13, 36.92], [-6.41, 3.71, 35.61], [-7.94, -1.03, 34.29], [-6.43, 3.73, 33.03], [-4.82, 2.14, 31.64], [-6.45, 3.72, 30.41], [-6.42, 0.54, 40.8], [-4.89, -1.05, 39.56], [-6.41, 0.54, 38.19], [-4.89, -1.05, 36.92], [-6.41, 0.54, 35.61], [-7.99, 2.12, 34.33], [-6.4, 0.53, 33.03], [-4.95, -1.05, 31.84], [-6.38, 0.55, 30.41], [-0.31, 0.54, 40.8], [-7.94, 2.12, 39.56], [-0.31, 0.54, 38.19], [-7.94, 2.13, 36.92], [-0.3, 0.54, 35.61], [-1.83, 2.12, 34.3], [-0.33, 0.62, 32.96], [-7.87, 2.12, 31.85], [-0.2, 0.19, 30.32], [-0.31, 3.71, 40.8], [-7.94, -1.05, 39.56], [-0.31, 3.72, 38.19], [-7.94, -1.05, 36.92], [-0.3, 3.71, 35.61], [-1.83, 5.31, 34.31], [-0.36, 3.63, 32.96], [-8.01, -1.04, 31.63], [-0.21, 4.1, 30.28]], "relaxed_positions_A": [[-5.49, 1.06, 7.2], [-7.33, 0.0, 8.67], [-7.33, 2.12, 10.13], [-5.5, 1.06, 13.13], [-7.33, 0.0, 14.59], [-7.33, 2.12, 16.05], [-5.5, 1.06, 19.05], [-7.33, 0.0, 20.52], [-7.33, 2.12, 21.98], [-5.52, 1.05, 24.9], [-7.32, -0.03, 26.4], [-7.5, 2.12, 29.32], [-1.83, 1.06, 7.2], [-3.66, 0.0, 8.67], [-3.66, 2.12, 10.13], [-1.83, 1.06, 13.13], [-3.66, 0.0, 14.59], [-3.66, 2.12, 16.05], [-1.83, 1.06, 19.05], [-3.66, 0.0, 20.52], [-3.66, 2.12, 21.98], [-1.83, 1.07, 24.86], [-3.66, 0.03, 26.35], [-3.5, 2.13, 29.46], [-3.66, 4.23, 7.2], [-5.49, 3.18, 8.67], [-5.5, -1.05, 10.13], [-3.66, 4.23, 13.13], [-5.5, 3.17, 14.59], [-5.5, -1.06, 16.05], [-3.66, 4.23, 19.05], [-5.5, 3.17, 20.52], [-5.5, -1.06, 21.98], [-3.66, 4.22, 24.96], [-5.51, 3.15, 26.4], [-5.33, -1.05, 29.32], [-7.33, -2.11, 7.2], [-9.16, -3.17, 8.67], [-0.0, 2.12, 10.13], [-7.33, -2.12, 13.13], [0.0, 0.0, 14.59], [0.0, 2.12, 16.05], [-7.33, -2.12, 19.05], [0.0, 0.0, 20.52], [0.0, 2.12, 21.98], [-7.3, -2.12, 24.9], [-0.01, 0.03, 26.35], [-0.18, 2.13, 29.46], [-9.16, 1.06, 7.2], [-1.83, 3.18, 8.67], [-1.83, 5.29, 10.13], [0.0, 4.23, 13.13], [-1.83, 3.17, 14.59], [-1.83, 5.29, 16.05], [0.0, 4.23, 19.05], [-1.83, 3.17, 20.52], [-1.83, 5.29, 21.98], [-0.01, 4.22, 24.96], [-1.84, 3.13, 26.4], [-1.83, 5.29, 29.27], [-3.36, 3.72, 40.84], [-1.84, 2.13, 39.6], [-3.36, 3.72, 38.23], [-1.83, 2.13, 36.96], [-3.36, 3.72, 35.65], [-4.83, -1.04, 34.37], [-3.32, 3.64, 32.98], [-1.83, 2.13, 31.31], [-3.5, 4.1, 30.33], [-3.36, 0.54, 40.84], [-1.84, 5.3, 39.6], [-3.36, 0.55, 38.23], [-1.83, 5.3, 36.96], [-3.36, 0.54, 35.65], [-4.89, 2.13, 34.31], [-3.32, 0.62, 32.99], [-1.83, 5.3, 31.82], [-3.5, 0.17, 30.36], [-6.42, 3.72, 40.84], [-4.89, 2.13, 39.6], [-6.41, 3.72, 38.23], [-4.89, 2.13, 36.96], [-6.41, 3.72, 35.65], [-7.93, -1.04, 34.31], [-6.42, 3.72, 33.09], [-4.8, 2.13, 31.66], [-6.43, 3.72, 30.46], [-6.42, 0.54, 40.84], [-4.89, -1.05, 39.6], [-6.41, 0.55, 38.23], [-4.89, -1.04, 36.96], [-6.41, 0.54, 35.65], [-7.99, 2.13, 34.37], [-6.41, 0.54, 33.08], [-4.97, -1.05, 31.89], [-6.41, 0.55, 30.46], [-0.31, 0.54, 40.84], [-7.94, 2.13, 39.6], [-0.31, 0.55, 38.23], [-7.94, 2.13, 36.96], [-0.31, 0.54, 35.65], [-1.83, 2.13, 34.34], [-0.34, 0.62, 32.99], [-7.85, 2.13, 31.9], [-0.16, 0.17, 30.36], [-0.31, 3.72, 40.84], [-7.94, -1.05, 39.6], [-0.31, 3.72, 38.23], [-7.94, -1.04, 36.96], [-0.31, 3.72, 35.65], [-1.83, 5.3, 34.34], [-0.35, 3.64, 32.98], [-8.02, -1.04, 31.66], [-0.16, 4.09, 30.33]], "largest_force_eV_per_A": 0.052}, "notes_on_the_results": {"warnings": ["The joined cell has rearranged, moving an atom of S in SnS₂ by 1.6 Å, and another search could end elsewhere.", "The crystals have begun to react or mix, and the values include that. These atoms have lost at least half of their shortest bonds to their own crystal, and are bonded to the other: 5 S of SnS₂ (from Sn to Ni)."]}, "run_times": ["structure search with the learned potential PET-MAD and D3 (114 atoms): 256 s on 16 vCPUs (AMD EPYC).", "r²SCAN+rVV10 potentials and edges of a bulk crystal in our DFT code (3 atoms): 4 s on 16 vCPUs (AMD EPYC).", "HSE06 band edges of a bulk crystal in our DFT code (3 atoms): 7 s on 16 vCPUs (Intel Xeon).", "r²SCAN+rVV10 relaxation of a slab in our DFT code, 3 runs (54 to 114 atoms): 24 to 522 s each on 16 vCPUs (AMD EPYC, Intel Xeon).", "r²SCAN+rVV10 single point of a slab in our DFT code, 3 runs (54 to 114 atoms): 55 to 739 s each on 16 vCPUs (Intel Xeon)."]}